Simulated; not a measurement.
{"formula": "NbPt4Be3", "space_group": "P4/mmm", "property": "Bader charges", "method": {"name": "r²SCAN, with Bader's analysis of the density", "program": "our DFT code", "known_error": "In our tests on over 100 crystals, our DFT code's and VASP's mean charges of an element differed by 0.01 e in the median, and by about 0.3 e at most, in perchlorates, where our DFT code's match a calculation with all the electrons."}, "notes": ["Sites are numbered by element in the order of the structure's list, and are given only where an element's atoms differ by 0.05 e or more.", "A Bader charge is not an oxidation state: in a salt it's usually smaller, and in an alloy it also counts how the atoms share the space.", "Our own script averages the atoms' charges, and gives any maximum of the density on a bond between two like atoms of a non-metal or metalloid to those atoms.", "Electrons between the atoms, as in an electride, count as an atom's unless the density has a maximum there.", "The values leave out spin–orbit coupling."], "structure": {"cell": {"a": 2.798, "c": 12.767}, "sites": [["Nb", "1a", 0, 0, 0], ["Pt", "2h", 0.5, 0.5, 0.1634], ["Pt", "2h", 0.5, 0.5, 0.3886], ["Be", "1b", 0, 0, 0.5], ["Be", "2g", 0, 0, 0.2727]], "relaxed_in": "r²SCAN", "starting_structure": "a guess, made by putting other elements into another crystal's structure, and relaxing or resizing it with learned potentials"}, "values": {"mean_charges_e": {"Nb": 1.13, "Pt": -1.51, "Be": 1.64}, "charges_of_unlike_sites_e": {"Pt1": -1.42, "Pt2": -1.6}, "mean_basin_volumes_Å3": {"Nb": 13.4, "Pt": 20.2, "Be": 1.9}}, "ground_state": {"method": "r²SCAN", "program": "our DFT code", "energy_above_hull_meV_per_atom": 0, "magnetic_order": "none"}, "run_times": {"this_property": ["Our DFT code, r²SCAN single point with Bader charges (8 atoms, 900 k-points): 9 s on 4 vCPUs (AMD EPYC)."]}}